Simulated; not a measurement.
{"material": "amorphous Si₅₅Y₄₅ oxynitride with 19% N", "family": "silicate, aluminate and oxynitride glasses", "design": {"Al": 0, "Mg": 0, "Sr": 0, "La": 0, "Y": 45, "Sc": 0, "Ta": 0, "Ti": 0, "nitrogen": 19}, "nominal_atomic_percent": {"Si": 20.98, "Y": 17.17, "O": 50.1, "N": 11.75}, "method": "One small cell of this glass, which a learned potential quenched from the melt. r²SCAN in the DFT code relaxed the atoms without spin, in a cell whose volume the potential had set, and HSE06 was run on the result. A gap lies between a cell's highest filled and lowest empty levels at Γ, so tail and defect states count. The formation energy is from the elements' crystals and O₂ and N₂ molecules, with no correction. The quench is many orders of magnitude faster than any real melt's, and the glass has no hydrogen or pores, so a deposited film may be denser or lighter. This composition may crystallise, unmix or lose nitrogen when it is really melted.", "check_against_measurements": "None of these values has been checked against measurements.", "atoms_in_the_cell": {"N": 10, "O": 40, "Si": 17, "Y": 14}, "shows_crystalline_order": false, "formation_energy_ev_per_atom": -2.937, "r2scan_gap_ev": 4.013, "hse06_gap_ev": 4.906, "relaxation": {"converged": true, "steps": 7, "energy_change_ev": -0.106, "largest_force_left_ev_per_angstrom": 0.06}, "structure_from_the_learned_potential": {"cubic_cell_side_angstrom": 10.222, "positions_angstrom": {"N": [[1.796, 3.504, 0.59], [4.224, 5.077, 5.226], [7.607, 9.013, 10.2], [4.522, 2.593, 0.662], [8.71, 1.934, 7.44], [4.063, 10.212, 1.932], [5.856, 7.632, 5.317], [0.091, 1.26, 5.282], [6.646, 0.905, 1.472], [5.133, 0.179, 9.472]], "O": [[6.511, 8.443, 2.432], [9.514, 3.765, 9.37], [1.574, 9.086, 2.327], [9.299, 1.476, 0.724], [6.604, 9.017, 7.682], [1.175, 0.36, 7.498], [0.011, 8.346, 0.288], [6.625, 4.512, 4.609], [8.439, 5.591, 3.179], [1.969, 1.503, 2.671], [2.781, 1.938, 5.963], [3.882, 4.941, 9.526], [8.492, 6.341, 10.003], [9.91, 8.363, 5.254], [5.077, 2.65, 4.186], [5.011, 0.058, 6.003], [7.522, 9.666, 5.382], [9.212, 7.969, 8.152], [8.689, 5.877, 5.682], [3.238, 7.408, 6.29], [7.838, 3.277, 1.845], [1.508, 5.806, 7.989], [2.27, 9.879, 5.026], [5.336, 3.143, 6.803], [7.154, 2.59, 9.599], [5.644, 5.639, 1.32], [0.335, 3.698, 6.711], [5.289, 7.688, 9.657], [2.864, 2.752, 8.574], [5.031, 6.14, 7.53], [8.769, 3.248, 4.809], [0.638, 6.59, 2.109], [3.319, 6.728, 3.288], [1.667, 5.442, 4.88], [8.691, 9.675, 2.648], [7.598, 4.544, 7.923], [2.597, 7.583, 0.465], [3.02, 4.004, 3.01], [1.869, 0.477, 0.203], [0.354, 3.448, 2.777]], "Si": [[6.123, 9.065, 9.257], [4.689, 6.652, 6.02], [4.994, 0.934, 0.775], [2.393, 0.177, 1.659], [3.01, 5.315, 4.015], [8.237, 4.811, 4.584], [1.195, 7.829, 1.268], [1.575, 0.798, 5.969], [1.835, 3.148, 2.205], [9.578, 2.558, 6.107], [3.313, 3.49, 10.037], [5.363, 3.779, 5.343], [8.864, 7.928, 9.748], [7.411, 9.556, 1.645], [7.772, 2.017, 0.788], [6.153, 9.104, 6.076], [8.233, 3.164, 8.493]], "Y": [[3.177, 6.956, 8.633], [5.699, 3.79, 2.299], [9.568, 5.729, 7.687], [4.439, 1.412, 7.71], [8.064, 7.809, 4.146], [6.108, 5.51, 9.339], [9.202, 9.771, 6.812], [1.619, 7.788, 4.642], [9.553, 1.493, 3.158], [2.412, 4.239, 6.784], [4.631, 7.552, 1.714], [9.597, 4.915, 1.372], [0.73, 1.888, 9.312], [3.98, 0.792, 4.188]]}}, "structure_relaxed_by_dft": {"cubic_cell_side_angstrom": 10.222, "positions_angstrom": {"N": [[1.8, 3.519, 0.588], [4.211, 5.089, 5.202], [7.636, 9.029, 10.204], [4.535, 2.601, 0.639], [8.752, 1.915, 7.44], [4.064, 0.001, 1.955], [5.824, 7.634, 5.314], [0.123, 1.256, 5.283], [6.659, 0.912, 1.494], [5.135, 0.157, 9.491]], "O": [[6.517, 8.449, 2.412], [9.499, 3.752, 9.375], [1.561, 9.136, 2.318], [9.308, 1.455, 0.746], [6.604, 8.956, 7.702], [1.222, 0.339, 7.487], [0.05, 8.373, 0.246], [6.63, 4.491, 4.645], [8.434, 5.571, 3.209], [1.948, 1.519, 2.651], [2.804, 1.924, 5.954], [3.875, 4.956, 9.525], [8.54, 6.355, 9.998], [9.894, 8.378, 5.223], [5.051, 2.647, 4.196], [5.012, 0.038, 6.079], [7.503, 9.638, 5.399], [9.227, 7.973, 8.144], [8.665, 5.878, 5.72], [3.184, 7.41, 6.262], [7.818, 3.322, 1.75], [1.506, 5.802, 8.007], [2.283, 9.861, 5.006], [5.282, 3.181, 6.817], [7.17, 2.499, 9.559], [5.657, 5.619, 1.334], [0.346, 3.697, 6.74], [5.32, 7.672, 9.687], [2.842, 2.768, 8.572], [4.959, 6.165, 7.522], [8.792, 3.252, 4.828], [0.596, 6.676, 2.161], [3.306, 6.731, 3.265], [1.651, 5.454, 4.851], [8.713, 9.66, 2.644], [7.568, 4.516, 7.943], [2.594, 7.584, 0.497], [3.015, 4.016, 2.987], [1.917, 0.488, 0.179], [0.342, 3.458, 2.774]], "Si": [[6.141, 9.054, 9.272], [4.633, 6.665, 6.002], [5.006, 0.933, 0.791], [2.409, 0.202, 1.646], [2.997, 5.319, 3.988], [8.237, 4.803, 4.62], [1.194, 7.867, 1.274], [1.606, 0.78, 5.965], [1.82, 3.17, 2.202], [9.607, 2.55, 6.11], [3.308, 3.503, 10.025], [5.339, 3.779, 5.343], [8.891, 7.945, 9.738], [7.428, 9.563, 1.652], [7.788, 2.008, 0.768], [6.148, 9.081, 6.108], [8.229, 3.141, 8.486]], "Y": [[3.128, 7.001, 8.627], [5.7, 3.772, 2.301], [9.559, 5.704, 7.74], [4.432, 1.433, 7.742], [8.039, 7.799, 4.144], [6.072, 5.513, 9.318], [9.21, 9.76, 6.797], [1.587, 7.781, 4.568], [9.645, 1.446, 3.146], [2.416, 4.262, 6.767], [4.643, 7.529, 1.696], [9.566, 4.933, 1.373], [0.735, 1.904, 9.307], [4.032, 0.746, 4.232]]}}, "run_times": ["a learned potential's quench at 7 K/ps in LAMMPS, 4 melts to a run, 4 runs (401 atoms): 3,188 to 3,821 s each on 4 vCPUs (AMD EPYC).", "a learned potential's quench of 6 small cells in LAMMPS (81 atoms): 214 s on 4 vCPUs (AMD EPYC).", "r²SCAN relaxation, 6 runs (79 to 81 atoms): 24 to 73 s each on 16 vCPUs (Intel Xeon).", "r²SCAN single point, 6 runs (79 to 81 atoms): 11 to 16 s each on 16 vCPUs (Intel Xeon).", "HSE06 single point, 6 runs (79 to 81 atoms): 21 to 47 s each on 16 vCPUs (Intel Xeon)."]}